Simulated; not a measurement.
{"material": "Pm-3m TlBr(110) on F-43m SiGe(110)", "family": "junctions of semiconductors and insulators", "design": {"substrate": "SiGe", "film": "TlBr", "fit": 1}, "method": "One abrupt interface between two stoichiometric slabs in vacuum, at 0 K, with the film strained to the substrate. Indices are on the axes of each space group's standard setting. Each crystal was relaxed beforehand in r²SCAN+rVV10 in VASP. The learned potential PET-MAD ranked its faces and endings, and with D3 chose the arrangement, and but for magnetic metals and some other magnets set the film's thinning and inner displacements and each slab's far face, which DFT holds as they are. r²SCAN+rVV10 in our DFT code (PAW, 480 eV, dipole correction) relaxed up to 6 Å on each side of the interface, and the same atoms of each slab alone, for up to three pairs of endings. The values are those of the pair with the highest work of separation less the cost of its two cuts, which is the potential's less what the bare slabs gain in DFT. Band edges are those of the unstrained bulk crystals in HSE06, plus any spin–orbit shift, lined up by the atoms' potentials in each slab's middle, and followed to the interface along any field there. The spin–orbit shifts of TlBr are HSE06's own, on that build. They're how far the whole zone's edges move, against the mean potential, when the coupling is turned on. The spin–orbit shifts of SiGe are from r²SCAN in VASP. A bare slab's levels follow its field only until a band edge reaches the Fermi level, but the dipole follows it all the way, as the joined cell's levels do.", "check_against_measurements": {"summary": "The valence offsets were compared with published measurements on 103 pairs, whatever face was measured, and the conduction offsets on 40, many of them derived from measured gaps. They were 0.91 and 0.93 eV off (root mean square). Half of the valence offsets were within 0.38 eV, but 19 missed by over 1 eV, and the worst by 3.9 eV. Sorted afterwards, those with a face that is said to be made neutral by a partly filled plane, or with a warning of a field, did no better than predicting no change, and those with a gap of over 6 eV were about 1.2 eV off. The work and the dipole are unchecked. About a fifth of the library was added after this comparison: most of its magnets, ordered alloys and semimetals, every crystal of over 24 atoms, and those with Pr, Nd or a noble gas.", "properties": {"valence offset": {"bar": "missed, with a mean error in a change of 0.92 eV, against a bar of 0.35 and 1.76 for predicting no change", "least_change_taken_as_resolved": "0.95 eV"}, "conduction offset": {"bar": "missed, with a mean error in a change of 0.70 eV, against a bar of 0.35 and 1.42 for predicting no change", "least_change_taken_as_resolved": "0.95 eV"}}}, "known_limit": "Our DFT code often warns that a k-mesh, which is shifted off Γ, lacks the crystal's symmetry. For 107 bulk crystals with that warning, the HSE06 gaps were within 0.1 eV of VASP's. Its effect on the slabs is untested.", "warnings": ["Nothing tests how far the two crystals would react in time, or whether this interface could be grown. Other faces, endings or oxygen contents can give very different values."], "caution": "Some of these results are doubtful; see the notes after them.", "substrate": {"formula": "SiGe", "space_group": "F-43m", "lattice_lengths_A": [5.53, 5.53, 5.53], "face": "(110)", "cells_in_the_ending": 1, "outer_planes_before_relaxing": "SiGe, SiGe at 2.0 Å", "on_the_relaxed_bare_face": "each element's outermost atom lies at a depth of 0.0 Å for Ge and 0.8 Å for Si", "hse06_gap_eV": 1.01, "r2scan_rvv10_gap_without_spin_orbit_coupling_eV": 0.72, "spin_orbit_coupling_included": true, "bare_ionisation_energy_eV": 5.11, "bare_electron_affinity_eV": 4.1}, "film": {"formula": "TlBr", "space_group": "Pm-3m", "lattice_lengths_A": [3.952, 3.952, 3.952], "face": "(110)", "cells_in_the_ending": 1, "outer_planes_before_relaxing": "TlBr, TlBr at 2.8 Å", "on_the_relaxed_bare_face": "each element's outermost atom lies at a depth of 0.0 Å for Br and 0.0 Å for Tl", "note": "The lattice lengths are the unstrained crystal's, and the bare levels the strained film's.", "hse06_gap_eV": 1.81, "r2scan_rvv10_gap_without_spin_orbit_coupling_eV": 2.19, "spin_orbit_coupling_included": true, "bare_ionisation_energy_eV": 5.85, "bare_electron_affinity_eV": 4.05}, "fit": "1 cell of TlBr(110) on 1 of SiGe(110), with [001] along [1-10], in 21.6 Å² and 40 atoms; the film is strained by −1.1% and −1.1% in the plane and +0.9% along its normal", "values": {"valence_offset_eV": null, "conduction_offset_eV": null, "work_of_separation_J_per_m2": 0.75, "shortest_distance_across_A": 2.42, "interface_dipole_eV": null, "alignment": null}, "standard_errors": {}, "definitions": {"valence_offset_eV": "The film's valence edge less the substrate's.", "conduction_offset_eV": "The film's conduction edge less the substrate's.", "work_of_separation_J_per_m2": "The energy to part the interface into two relaxed slabs, with the film still strained.", "shortest_distance_across_A": "The shortest distance between an atom of the substrate and one of the film.", "interface_dipole_eV": "How far joining raises the film's levels against the substrate's, from where a common vacuum level puts them."}, "search": ["the learned potential PET-MAD, with D3's dispersion, relaxed 32 placings, and has a work of separation of 0.80 J/m² for this one", "SiGe ends, before relaxing and in one cell of its face, in SiGe, SiGe at 2.0 Å", "TlBr ends, before relaxing and in one cell of its face, in TlBr, TlBr at 2.8 Å", "the far face of SiGe, away from the interface, is capped with hydrogen, which the count of atoms includes"], "other_endings": [], "bonding": "shortest distance across 2.42 Å (Br–Si, the film's atom first); contacts within 1.17 times their covalent radii and 0.7 Å of both atoms' shortest: Br–Si 4.6 per nm² at 2.42 Å, Tl–Ge 4.6 per nm² at 2.88 Å", "structure": {"cell_A": [[3.911, 0.0, 0.0], [0.0, 5.53, 0.0], [0.0, 0.0, 56.0]], "symbols": "Ge Si Ge Si Ge Si Ge Si Ge Si Ge Si Ge Si Ge Si Ge Si Ge Si Ge Si Ge Si H H Tl Br Tl Br Tl Br Tl Br Tl Br Tl Br Tl Br", "substrate_atoms": 26, "positions_from_the_learned_potential_A": [[1.96, 2.75, 7.94], [0.01, 1.4, 7.92], [0.01, 0.0, 9.86], [1.96, 4.15, 9.86], [1.96, 2.77, 11.81], [0.0, 1.38, 11.81], [0.0, 0.0, 13.77], [1.96, 4.15, 13.77], [1.96, 2.77, 15.72], [0.0, 1.38, 15.72], [0.0, 5.53, 17.68], [1.96, 4.15, 17.68], [1.96, 2.77, 19.63], [0.0, 1.38, 19.63], [0.0, 0.0, 21.59], [1.96, 4.15, 21.59], [1.96, 2.77, 23.54], [0.0, 1.38, 23.54], [3.91, 5.53, 25.5], [1.95, 4.14, 25.5], [1.95, 2.73, 27.44], [3.91, 1.36, 27.47], [3.91, 0.11, 29.5], [1.95, 4.3, 29.25], [1.96, 3.64, 6.68], [0.01, 0.52, 6.71], [3.91, 5.22, 49.3], [1.95, 2.47, 49.32], [0.01, 2.46, 46.56], [1.96, 5.23, 46.56], [0.01, 5.22, 43.67], [1.97, 2.46, 43.67], [0.01, 2.46, 40.85], [1.97, 5.22, 40.85], [0.01, 5.22, 38.02], [1.97, 2.46, 38.02], [0.01, 2.53, 35.32], [1.96, 5.16, 35.17], [3.9, 0.84, 32.32], [1.95, 3.27, 31.4]], "relaxed_positions_A": [[1.96, 2.75, 7.94], [0.01, 1.4, 7.92], [0.01, 0.0, 9.86], [1.96, 4.15, 9.86], [1.96, 2.77, 11.81], [0.0, 1.38, 11.81], [0.0, 0.0, 13.77], [1.96, 4.15, 13.77], [1.96, 2.77, 15.72], [0.0, 1.38, 15.72], [0.0, 5.53, 17.68], [1.96, 4.15, 17.68], [1.96, 2.77, 19.63], [0.0, 1.38, 19.63], [0.0, 0.0, 21.59], [1.96, 4.15, 21.59], [1.96, 2.77, 23.54], [0.0, 1.38, 23.54], [3.91, 5.53, 25.5], [1.96, 4.15, 25.5], [1.96, 2.74, 27.45], [3.91, 1.37, 27.46], [3.91, 0.12, 29.49], [1.96, 4.31, 29.25], [1.96, 3.64, 6.68], [0.01, 0.52, 6.71], [3.9, 5.19, 49.23], [1.95, 2.44, 49.25], [0.0, 2.43, 46.49], [1.95, 5.2, 46.49], [0.01, 5.19, 43.6], [1.96, 2.43, 43.6], [0.01, 2.43, 40.78], [1.96, 5.19, 40.78], [0.01, 5.19, 37.95], [1.96, 2.43, 37.95], [0.01, 2.5, 35.25], [1.96, 5.18, 35.16], [3.91, 0.86, 32.27], [1.96, 3.28, 31.44]], "largest_force_eV_per_A": 0.016}, "notes_on_the_results": {"warnings": ["Alone, the slab of SiGe has states deep in its gap, as a face that isn't fully reconstructed does. Its bare levels, the dipole and the work may therefore be far from a real surface's, and so may the line-up where the crystals hardly bond.", "The joined cell has rearranged, moving an atom of Br in TlBr by 1.2 Å, and another search could end elsewhere.", "The comparison with measurements had no search of the whole zone, and took every spin–orbit shift from r²SCAN, so it doesn't test how the edges of TlBr are found here."], "why_null": "Values of valence_offset_eV, conduction_offset_eV, interface_dipole_eV and alignment that aren't known to be sound are left out."}, "run_times": ["structure search with the learned potential PET-MAD and D3 (40 atoms): 99 s on 16 vCPUs (AMD EPYC).", "r²SCAN+rVV10 potentials and edges of a bulk crystal in our DFT code, 2 runs (2 atoms): 3 to 5 s each on 16 vCPUs (AMD EPYC, Intel Xeon).", "HSE06 band edges of a bulk crystal in our DFT code, 2 runs (2 atoms): 4 to 5 s each on 16 vCPUs (AMD EPYC).", "r²SCAN+rVV10 relaxation of a slab in our DFT code, 3 runs (14 to 40 atoms): 23 to 88 s each on 16 vCPUs (Intel Xeon).", "r²SCAN+rVV10 single point of a slab in our DFT code, 3 runs (14 to 40 atoms): 10 to 37 s each on 16 vCPUs (Intel Xeon).", "HSE06 band edges of SiGe, at listed points and over the zone, in our DFT code (2 atoms): 6 s on 16 vCPUs (AMD EPYC).", "HSE06 band edges of TlBr, at listed points and over the zone, in our DFT code (2 atoms): 7 s on 16 vCPUs (AMD EPYC).", "HSE06 band edges of TlBr over the zone, without and with spin–orbit coupling, each started from r²SCAN, in our DFT code (2 atoms): 58 s on 16 vCPUs (Intel Xeon)."]}